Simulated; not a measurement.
{"series": "Adsorption of CoCp(CO)2 on rutile TiO₂(110)", "what_changes": "how the surface is ended", "about": "These values are gathered from the members' own records, and the series may have further members that aren't given here. A pair of members is compared in the methods that have both. The methods disagree on it if two put it in opposite orders, each by more than any stated margin, and it's otherwise too close to tell if one is within that margin. Signs are counted likewise. A percentage is null where the mean size is within the margin. Agreement between methods doesn't show that they're right.", "quantities": [{"quantity": "adsorption energy, in eV", "methods_and_checks": ["Plane-wave PAW DFT, with one adsorbate in a periodic slab's cell. A learned potential proposed the poses, r²SCAN+rVV10 relaxed the best, and the other functionals took its lowest structure, which they relaxed again on metals and left as it was elsewhere, so another form may be lower in them. Each value is for the lowest structure found in which the adsorbate stays whole, counted from the clean slab and the free adsorbate, and is negative for binding. A member that reacted in every start, or in effect in its lowest structure, is missing. Reactions weren't searched for and no barrier was calculated, so a member with no remark on a lower product may be only metastable too. Members can also differ in their cell, as each one's coverage shows, and unlike surfaces in their slab's thickness and in how fully they're ended."], "members": [{"member": "bare rutile TiO₂(110)", "note": "0.9 per nm²; O bonded to the surface's Ti at 2.31 Å; its class is unchecked against measurements", "r²SCAN+rVV10": -1.11, "rev-vdW-DF2": -0.88, "RPBE-D3": -0.9, "HSE06-D3": -1.18, "ωB97M-V": -1.1}, {"member": "chlorinated rutile TiO₂(110), with 2.6 terminal Cl and 2.6 bridging Cl per nm²", "note": "0.9 per nm²; O bonded to the surface's Ti at 2.20 Å; its class is unchecked against measurements", "r²SCAN+rVV10": -1.15, "rev-vdW-DF2": -0.94, "RPBE-D3": -0.83, "HSE06-D3": -1.17, "ωB97M-V": -1.09}, {"member": "fluorinated rutile TiO₂(110), with 5.2 terminal F and 5.2 bridging F per nm²", "note": "0.9 per nm²; Co bonded to the surface's F at 2.21 Å; counted from a metastable form of the clean slab; its class is unchecked against measurements; its own record has a doubt", "r²SCAN+rVV10": -1.17, "rev-vdW-DF2": -0.76, "RPBE-D3": -0.81, "HSE06-D3": -1.16}], "agreement": {"margin": 0.05, "all methods": {"on_each_member's_sign": {"agree": 3, "disagree": 0}, "on_each_pair's_order": {"agree": 0, "disagree": 2, "too_close_to_tell": 1}}, "rev-vdW-DF2 against r²SCAN+rVV10": {"on_each_member's_sign": {"agree": 3, "disagree": 0}, "on_each_pair's_order": {"agree": 0, "disagree": 1, "too_close_to_tell": 2}, "mean_difference": 0.283, "mean_absolute_difference_as_percent_of_the_mean_size": 24.8, "mean_absolute_difference_in_changes_between_members_as_percent_of_their_mean_size": null}, "RPBE-D3 against r²SCAN+rVV10": {"on_each_member's_sign": {"agree": 3, "disagree": 0}, "on_each_pair's_order": {"agree": 0, "disagree": 1, "too_close_to_tell": 2}, "mean_difference": 0.297, "mean_absolute_difference_as_percent_of_the_mean_size": 25.9, "mean_absolute_difference_in_changes_between_members_as_percent_of_their_mean_size": null}, "HSE06-D3 against r²SCAN+rVV10": {"on_each_member's_sign": {"agree": 3, "disagree": 0}, "on_each_pair's_order": {"agree": 0, "disagree": 0, "too_close_to_tell": 3}, "mean_difference": -0.0267, "mean_absolute_difference_as_percent_of_the_mean_size": 2.9, "mean_absolute_difference_in_changes_between_members_as_percent_of_their_mean_size": null}, "ωB97M-V against r²SCAN+rVV10": {"on_each_member's_sign": {"agree": 2, "disagree": 0}, "on_each_pair's_order": {"agree": 0, "disagree": 0, "too_close_to_tell": 1}, "mean_difference": 0.035, "mean_absolute_difference_as_percent_of_the_mean_size": 3.1, "mean_absolute_difference_in_changes_between_members_as_percent_of_their_mean_size": null}}}]}